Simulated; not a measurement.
{"material": "P4₂/mnm SnO₂(100) on Cmc2₁ Rb₂Se₃(110)", "family": "junctions of semiconductors and insulators", "design": {"substrate": "Rb2Se3", "film": "SnO2", "fit": 1}, "method": "One abrupt interface between two stoichiometric slabs in vacuum, at 0 K, with the film strained to the substrate. Indices are on the axes of each space group's standard setting. Each crystal was relaxed beforehand in r²SCAN+rVV10 in VASP. The learned potential PET-MAD ranked its faces and endings, and with D3 chose the arrangement, and but for magnetic metals and some other magnets set the film's thinning and inner displacements and each slab's far face, which DFT holds as they are. r²SCAN+rVV10 in our DFT code (PAW, 480 eV, dipole correction) relaxed up to 6 Å on each side of the interface, and the same atoms of each slab alone, for up to three pairs of endings. The values are those of the pair with the highest work of separation less the cost of its two cuts, which is the potential's less what the bare slabs gain in DFT. Band edges are those of the unstrained bulk crystals in HSE06, plus any spin–orbit shift from r²SCAN in VASP, lined up by the atoms' potentials in each slab's middle, and followed to the interface along any field there.", "check_against_measurements": {"summary": "The valence offsets were compared with published measurements on 103 pairs, whatever face was measured, and the conduction offsets on 40, many of them derived from measured gaps. They were 0.91 and 0.93 eV off (root mean square). Half of the valence offsets were within 0.38 eV, but 19 missed by over 1 eV, and the worst by 3.9 eV. Sorted afterwards, those with a face that is said to be made neutral by a partly filled plane, or with a warning of a field, did no better than predicting no change, and those with a gap of over 6 eV were about 1.2 eV off. The work and the dipole are unchecked. About a fifth of the library was added after this comparison: most of its magnets, ordered alloys and semimetals, every crystal of over 24 atoms, and those with Pr, Nd or a noble gas.", "properties": {"valence offset": {"bar": "missed, with a mean error in a change of 0.92 eV, against a bar of 0.35 and 1.76 for predicting no change", "least_change_taken_as_resolved": "0.95 eV"}, "conduction offset": {"bar": "missed, with a mean error in a change of 0.70 eV, against a bar of 0.35 and 1.42 for predicting no change", "least_change_taken_as_resolved": "0.95 eV"}}}, "warnings": ["Nothing tests how far the two crystals would react in time, or whether this interface could be grown. Other faces, endings or oxygen contents can give very different values."], "caution": "Some of these results are doubtful; see the notes after them.", "substrate": {"formula": "Rb2Se3", "space_group": "Cmc2_1", "lattice_lengths_A": [7.808, 10.818, 7.88], "face": "(110)", "cells_in_the_ending": 1, "outer_planes_before_relaxing": "RbSe, Se at 1.3 Å, RbSe at 2.1 Å", "on_the_relaxed_bare_face": "each element's outermost atom lies at a depth of 0.0 Å for Se and 0.2 Å for Rb", "hse06_gap_eV": 1.54, "r2scan_rvv10_gap_without_spin_orbit_coupling_eV": 0.94, "spin_orbit_coupling_included": true, "bare_ionisation_energy_eV": 4.45, "bare_electron_affinity_eV": 2.91}, "film": {"formula": "SnO2", "space_group": "P4_2/mnm", "lattice_lengths_A": [4.752, 4.752, 3.205], "face": "(100)", "cells_in_the_ending": 1, "outer_planes_before_relaxing": "O, Sn at 0.9 Å, O at 1.8 Å, O at 2.4 Å", "on_the_relaxed_bare_face": "each element's outermost atom lies at a depth of 0.0 Å for O and 1.1 Å for Sn", "note": "The lattice lengths are the unstrained crystal's, and the bare levels the strained film's.", "hse06_gap_eV": 2.85, "r2scan_rvv10_gap_without_spin_orbit_coupling_eV": 1.75, "spin_orbit_coupling_included": true, "bare_ionisation_energy_eV": 9.55, "bare_electron_affinity_eV": 6.69}, "fit": "7 cells of SnO₂(100) on 2 of Rb₂Se₃(110), with [01-3] along [1-1-2], in 105.1 Å² and 248 atoms; the film is strained by +3.1% and −4.3% in the plane and +0.3% along its normal", "values": {"valence_offset_eV": -2.87, "conduction_offset_eV": -1.56, "work_of_separation_J_per_m2": 0.55, "shortest_distance_across_A": 2.66, "interface_dipole_eV": 2.22, "alignment": "a broken gap (type III), with the lower conduction edge in SnO₂ and the higher valence edge in Rb₂Se₃"}, "standard_errors": {"valence_offset_eV": 0.2, "conduction_offset_eV": 0.2, "interface_dipole_eV": 0.2}, "definitions": {"valence_offset_eV": "The film's valence edge less the substrate's.", "conduction_offset_eV": "The film's conduction edge less the substrate's.", "work_of_separation_J_per_m2": "The energy to part the interface into two relaxed slabs, with the film still strained.", "shortest_distance_across_A": "The shortest distance between an atom of the substrate and one of the film.", "interface_dipole_eV": "How far joining raises the film's levels against the substrate's, from where a common vacuum level puts them.", "standard_errors": "Rough allowances for tied endings, a field in a slab, charge in r²SCAN's bands or a semimetal's gap on the k-mesh. They aren't statistical, and leave out the method's own error."}, "search": ["the learned potential PET-MAD, with D3's dispersion, relaxed 32 placings, and has a work of separation of 0.59 J/m² for this one", "Rb₂Se₃ ends, before relaxing and in one cell of its face, in RbSe, Se at 1.3 Å, RbSe at 2.1 Å", "SnO₂ ends, before relaxing and in one cell of its face, in O, Sn at 0.9 Å, O at 1.8 Å, O at 2.4 Å"], "other_endings": [], "bonding": "shortest distance across 2.66 Å (O–Rb, the film's atom first); contacts within 1.17 times their covalent radii and 0.7 Å of both atoms' shortest: O–Rb 6.7 per nm² at 2.66–3.21 Å, Sn–Se 1.9 per nm² at 2.68–2.76 Å", "structure": {"cell_A": [[6.671, 7.88, 0.0], [-6.671, 7.88, 0.0], [0.0, 0.0, 57.6]], "symbols": "Rb Se Se Rb Se Se Rb Se Se Rb Rb Se Se Rb Se Se Rb Se Se Rb Rb Se Se Rb Se Se Rb Se Se Rb Rb Se Se Rb Se Se Rb Se Se Rb Rb Se Se Rb Se Se Rb Se Se Rb Rb Se Se Rb Se Se Rb Se Se Rb Rb Se Se Rb Se Se Rb Se Se Rb Rb Se Se Rb Se Se Rb Se Se Rb O Sn O O Sn O O Sn O O Sn O O Sn O O Sn O O Sn O O Sn O O Sn O O Sn O O Sn O O Sn O O Sn O O Sn O O Sn O O Sn O O Sn O O Sn O O Sn O O Sn O O Sn O O Sn O O Sn O O Sn O O Sn O O Sn O O Sn O O Sn O O Sn O O Sn O O Sn O O Sn O O Sn O O Sn O O Sn O O Sn O O Sn O O Sn O O Sn O O Sn O O Sn O O Sn O O Sn O O Sn O O Sn O O Sn O O Sn O O Sn O O Sn O O Sn O O Sn O O Sn O O Sn O O Sn O O Sn O O Sn O", "substrate_atoms": 80, "positions_from_the_learned_potential_A": [[-1.31, 8.03, 6.68], [-4.63, 8.83, 6.52], [0.81, 2.46, 7.87], [1.75, 6.05, 8.62], [-1.54, 13.05, 8.69], [0.15, 1.2, 9.78], [-3.13, 10.08, 9.8], [4.53, 6.54, 10.56], [2.99, 5.16, 11.78], [-0.32, 11.82, 11.9], [-5.62, 7.88, 12.89], [-2.26, 9.1, 13.01], [-3.78, 10.5, 14.22], [3.89, 6.16, 14.94], [0.61, 5.16, 15.08], [-4.45, 9.1, 16.04], [-1.06, 10.1, 16.18], [-0.06, 14.44, 16.91], [-1.58, 13.04, 18.11], [1.79, 3.94, 18.24], [-3.52, 7.88, 19.22], [-0.16, 9.1, 19.34], [-1.68, 10.5, 20.55], [-0.68, 14.04, 21.27], [2.71, 5.16, 21.41], [-2.34, 9.1, 22.38], [1.04, 2.22, 22.52], [2.05, 6.56, 23.24], [0.52, 5.16, 24.44], [-2.78, 11.82, 24.57], [-1.42, 7.88, 25.55], [-4.72, 9.1, 25.67], [0.4, 2.66, 26.79], [1.35, 6.1, 27.76], [-2.0, 13.02, 27.68], [-0.34, 9.03, 28.55], [-3.67, 10.03, 29.33], [4.37, 6.32, 29.73], [2.77, 5.13, 30.95], [0.17, 11.89, 30.03], [5.36, 8.03, 6.68], [2.04, 8.83, 6.52], [0.81, 10.34, 7.87], [-4.92, 6.05, 8.62], [-1.54, 5.17, 8.69], [0.15, 9.08, 9.78], [3.54, 10.08, 9.8], [-2.14, 6.54, 10.56], [-3.68, 5.16, 11.78], [-0.32, 3.94, 11.9], [1.05, 7.88, 12.89], [4.41, 9.1, 13.01], [2.89, 10.5, 14.22], [-2.78, 6.16, 14.94], [0.61, 13.04, 15.08], [2.23, 9.1, 16.04], [-1.06, 2.22, 16.18], [-0.06, 6.56, 16.91], [-1.58, 5.16, 18.11], [1.79, 11.82, 18.24], [3.15, 7.88, 19.22], [-0.16, 1.22, 19.34], [-1.68, 2.62, 20.55], [-0.68, 6.16, 21.27], [-3.96, 5.16, 21.41], [4.33, 9.1, 22.38], [1.04, 10.1, 22.52], [-4.63, 6.56, 23.24], [0.52, 13.04, 24.44], [-2.78, 3.94, 24.57], [5.25, 7.88, 25.55], [1.95, 9.1, 25.67], [0.41, 10.49, 26.84], [1.29, 14.23, 27.53], [-2.35, 4.98, 28.04], [-0.35, 1.35, 28.6], [3.05, 9.58, 29.54], [-2.59, 6.85, 29.51], [-4.57, 6.91, 30.77], [-0.45, 4.16, 30.68], [-4.71, 7.32, 51.08], [-3.49, 8.42, 49.99], [-5.34, 8.88, 49.1], [-2.92, 7.12, 48.53], [-3.98, 5.65, 47.59], [-4.11, 9.86, 46.63], [-4.59, 7.05, 46.18], [-3.51, 8.46, 45.21], [-5.27, 8.72, 44.21], [-2.89, 7.04, 43.82], [-3.98, 5.65, 42.83], [-4.12, 9.89, 41.83], [-4.6, 7.07, 41.44], [-3.51, 8.46, 40.44], [-5.27, 8.72, 39.45], [-2.89, 7.04, 39.06], [-3.98, 5.65, 38.06], [-4.12, 9.88, 37.05], [-4.56, 7.04, 36.59], [-3.51, 8.49, 35.63], [-5.31, 8.75, 34.69], [-2.97, 7.19, 34.08], [-3.96, 5.57, 33.13], [-4.3, 10.13, 32.13], [0.06, 3.94, 51.08], [1.27, 5.04, 49.99], [-0.57, 5.5, 49.1], [1.85, 3.74, 48.53], [0.78, 2.28, 47.59], [0.65, 6.48, 46.63], [0.18, 3.67, 46.18], [1.26, 5.09, 45.21], [-0.51, 5.35, 44.21], [1.87, 3.66, 43.82], [0.78, 2.27, 42.83], [0.64, 6.51, 41.83], [0.17, 3.7, 41.44], [1.26, 5.09, 40.44], [-0.51, 5.35, 39.45], [1.87, 3.66, 39.06], [0.78, 2.27, 38.06], [0.66, 6.49, 37.07], [0.17, 3.66, 36.64], [1.27, 5.08, 35.7], [-0.5, 5.43, 34.78], [1.79, 3.8, 34.14], [0.79, 2.21, 33.34], [0.44, 6.86, 32.14], [-1.85, 8.44, 51.08], [-0.63, 9.54, 49.99], [-2.48, 10.0, 49.1], [-0.06, 8.24, 48.53], [-1.13, 6.78, 47.59], [-1.25, 10.98, 46.63], [-1.73, 8.18, 46.18], [-0.65, 9.59, 45.21], [-2.42, 9.85, 44.21], [-0.03, 8.16, 43.82], [-1.12, 6.77, 42.83], [-1.26, 11.01, 41.83], [-1.74, 8.2, 41.44], [-0.65, 9.59, 40.44], [-2.42, 9.85, 39.45], [-0.03, 8.16, 39.06], [-1.12, 6.77, 38.06], [-1.27, 11.0, 37.08], [-1.75, 8.14, 36.6], [-0.68, 9.59, 35.71], [-2.45, 9.95, 34.65], [-0.08, 8.32, 34.21], [-1.12, 6.74, 33.38], [-1.27, 11.19, 32.21], [2.92, 5.07, 51.08], [4.13, 6.17, 49.99], [2.28, 6.62, 49.1], [-1.97, 12.74, 48.53], [-3.03, 11.28, 47.59], [3.51, 7.6, 46.63], [3.03, 4.8, 46.18], [4.12, 6.21, 45.21], [2.35, 6.47, 44.21], [-1.94, 12.67, 43.82], [-3.03, 11.28, 42.83], [3.5, 7.64, 41.83], [3.03, 4.82, 41.44], [4.12, 6.21, 40.44], [2.35, 6.47, 39.45], [-1.94, 12.67, 39.06], [-3.03, 11.28, 38.06], [3.51, 7.63, 37.05], [3.05, 4.8, 36.62], [4.11, 6.23, 35.66], [2.34, 6.51, 34.65], [-1.99, 12.8, 34.17], [-3.05, 11.34, 33.14], [3.28, 8.24, 32.05], [1.01, 9.57, 51.08], [2.23, 10.67, 49.99], [0.38, 11.13, 49.1], [2.8, 9.37, 48.53], [1.73, 7.91, 47.59], [1.61, 12.11, 46.63], [1.13, 9.3, 46.18], [2.21, 10.71, 45.21], [0.44, 10.98, 44.21], [2.83, 9.29, 43.82], [1.74, 7.9, 42.83], [1.6, 12.14, 41.83], [1.12, 9.32, 41.44], [2.21, 10.71, 40.44], [0.44, 10.98, 39.45], [2.83, 9.29, 39.06], [1.74, 7.9, 38.06], [1.6, 12.14, 37.09], [1.11, 9.3, 36.67], [2.22, 10.72, 35.74], [0.42, 11.03, 34.84], [2.76, 9.37, 34.28], [1.73, 7.88, 33.28], [1.53, 12.02, 32.35], [-0.89, 14.07, 51.08], [0.32, 15.17, 49.99], [5.14, 7.75, 49.1], [0.89, 13.87, 48.53], [-0.17, 12.41, 47.59], [-0.3, 0.85, 46.63], [-0.78, 13.81, 46.18], [0.31, 15.22, 45.21], [5.21, 7.6, 44.21], [0.92, 13.79, 43.82], [-0.17, 12.4, 42.83], [-0.31, 0.88, 41.83], [-0.78, 13.83, 41.44], [0.31, 15.22, 40.44], [5.21, 7.6, 39.45], [0.92, 13.79, 39.06], [-0.17, 12.4, 38.06], [-0.3, 0.85, 37.06], [-0.77, 13.77, 36.59], [0.32, 15.19, 35.67], [5.2, 7.65, 34.64], [0.87, 13.94, 34.08], [-0.13, 12.29, 33.43], [-0.55, 1.4, 32.09], [3.87, 10.69, 51.08], [-1.59, 3.92, 49.99], [-3.43, 4.37, 49.1], [-1.01, 2.61, 48.53], [4.59, 9.03, 47.59], [-2.2, 5.35, 46.63], [3.99, 10.43, 46.18], [-1.6, 3.96, 45.21], [-3.37, 4.22, 44.21], [-0.99, 2.53, 43.82], [4.59, 9.03, 42.83], [-2.21, 5.39, 41.83], [3.98, 10.45, 41.44], [-1.6, 3.96, 40.44], [-3.37, 4.22, 39.45], [-0.99, 2.53, 39.06], [4.59, 9.03, 38.06], [-2.21, 5.38, 37.08], [4.01, 10.43, 36.66], [-1.62, 4.0, 35.7], [-3.42, 4.3, 34.74], [-1.03, 2.68, 34.25], [4.57, 9.07, 33.35], [-2.11, 5.32, 32.39]], "relaxed_positions_A": [[-1.31, 8.03, 6.68], [-4.63, 8.83, 6.52], [0.81, 2.46, 7.87], [1.75, 6.05, 8.62], [-1.54, 13.05, 8.69], [0.15, 1.2, 9.78], [-3.13, 10.08, 9.8], [4.53, 6.54, 10.56], [2.99, 5.16, 11.78], [-0.32, 11.82, 11.9], [-5.62, 7.88, 12.89], [-2.26, 9.1, 13.01], [-3.78, 10.5, 14.22], [3.89, 6.16, 14.94], [0.61, 5.16, 15.08], [-4.45, 9.1, 16.04], [-1.06, 10.1, 16.18], [-0.06, 14.44, 16.91], [-1.58, 13.04, 18.11], [1.79, 3.94, 18.24], [-3.52, 7.88, 19.22], [-0.16, 9.1, 19.34], [-1.68, 10.5, 20.55], [-0.68, 14.04, 21.27], [2.71, 5.16, 21.41], [-2.34, 9.1, 22.38], [1.04, 2.22, 22.52], [2.05, 6.56, 23.24], [0.52, 5.16, 24.44], [-2.78, 11.82, 24.57], [-1.42, 7.88, 25.55], [-4.72, 9.1, 25.67], [0.39, 2.64, 26.81], [1.37, 6.08, 27.67], [-2.01, 12.98, 27.75], [-0.29, 8.94, 28.63], [-3.64, 10.08, 29.28], [4.39, 6.32, 29.76], [2.78, 5.18, 31.08], [0.24, 11.88, 29.98], [5.36, 8.03, 6.68], [2.04, 8.83, 6.52], [0.81, 10.34, 7.87], [-4.92, 6.05, 8.62], [-1.54, 5.17, 8.69], [0.15, 9.08, 9.78], [3.54, 10.08, 9.8], [-2.14, 6.54, 10.56], [-3.68, 5.16, 11.78], [-0.32, 3.94, 11.9], [1.05, 7.88, 12.89], [4.41, 9.1, 13.01], [2.89, 10.5, 14.22], [-2.78, 6.16, 14.94], [0.61, 13.04, 15.08], [2.23, 9.1, 16.04], [-1.06, 2.22, 16.18], [-0.06, 6.56, 16.91], [-1.58, 5.16, 18.11], [1.79, 11.82, 18.24], [3.15, 7.88, 19.22], [-0.16, 1.22, 19.34], [-1.68, 2.62, 20.55], [-0.68, 6.16, 21.27], [-3.96, 5.16, 21.41], [4.33, 9.1, 22.38], [1.04, 10.1, 22.52], [-4.63, 6.56, 23.24], [0.52, 13.04, 24.44], [-2.78, 3.94, 24.57], [5.25, 7.88, 25.55], [1.95, 9.1, 25.67], [0.39, 10.42, 26.88], [1.27, 14.24, 27.5], [-2.4, 4.95, 28.04], [-0.29, 1.32, 28.67], [3.08, 9.56, 29.36], [-2.62, 6.88, 29.43], [-4.56, 6.94, 30.83], [-0.45, 4.22, 30.6], [-4.71, 7.33, 51.04], [-3.49, 8.43, 49.95], [-5.34, 8.89, 49.06], [-2.92, 7.13, 48.49], [-3.99, 5.67, 47.55], [-4.11, 9.87, 46.59], [-4.59, 7.06, 46.14], [-3.51, 8.48, 45.17], [-5.28, 8.74, 44.18], [-2.89, 7.05, 43.78], [-3.98, 5.66, 42.79], [-4.12, 9.9, 41.79], [-4.6, 7.09, 41.4], [-3.51, 8.48, 40.41], [-5.28, 8.74, 39.41], [-2.89, 7.05, 39.02], [-3.98, 5.66, 38.02], [-4.12, 9.88, 37.03], [-4.57, 7.05, 36.57], [-3.5, 8.5, 35.59], [-5.32, 8.77, 34.69], [-2.97, 7.19, 34.07], [-3.96, 5.58, 33.06], [-4.26, 10.04, 32.16], [0.06, 3.95, 51.04], [1.27, 5.05, 49.95], [-0.58, 5.51, 49.06], [1.84, 3.75, 48.49], [0.78, 2.29, 47.55], [0.65, 6.49, 46.59], [0.17, 3.69, 46.14], [1.26, 5.1, 45.17], [-0.51, 5.36, 44.18], [1.87, 3.67, 43.78], [0.78, 2.28, 42.79], [0.64, 6.52, 41.79], [0.17, 3.71, 41.4], [1.26, 5.1, 40.41], [-0.51, 5.36, 39.41], [1.87, 3.67, 39.02], [0.78, 2.28, 38.02], [0.66, 6.5, 37.06], [0.17, 3.68, 36.62], [1.27, 5.08, 35.65], [-0.51, 5.47, 34.78], [1.78, 3.82, 34.1], [0.8, 2.2, 33.3], [0.44, 6.87, 32.11], [-1.85, 8.46, 51.04], [-0.64, 9.56, 49.95], [-2.48, 10.01, 49.06], [-0.06, 8.25, 48.49], [-1.13, 6.79, 47.55], [-1.25, 11.0, 46.59], [-1.73, 8.19, 46.14], [-0.65, 9.6, 45.17], [-2.42, 9.86, 44.18], [-0.04, 8.18, 43.78], [-1.13, 6.79, 42.79], [-1.26, 11.03, 41.79], [-1.74, 8.21, 41.4], [-0.65, 9.6, 40.41], [-2.42, 9.86, 39.41], [-0.04, 8.18, 39.02], [-1.13, 6.79, 38.02], [-1.27, 11.0, 37.07], [-1.75, 8.16, 36.59], [-0.68, 9.6, 35.67], [-2.45, 9.97, 34.65], [-0.07, 8.33, 34.18], [-1.12, 6.75, 33.34], [-1.24, 11.16, 32.2], [2.91, 5.08, 51.04], [4.13, 6.18, 49.95], [2.28, 6.64, 49.06], [-1.97, 12.76, 48.49], [-3.03, 11.3, 47.55], [3.51, 7.62, 46.59], [3.03, 4.81, 46.14], [4.12, 6.22, 45.17], [2.35, 6.49, 44.18], [-1.94, 12.68, 43.78], [-3.03, 11.29, 42.79], [3.5, 7.65, 41.79], [3.02, 4.84, 41.4], [4.12, 6.22, 40.41], [2.35, 6.49, 39.41], [-1.94, 12.68, 39.02], [-3.03, 11.29, 38.02], [3.51, 7.63, 37.03], [3.05, 4.81, 36.6], [4.11, 6.24, 35.62], [2.33, 6.53, 34.63], [-1.98, 12.8, 34.15], [-3.04, 11.36, 33.07], [3.27, 8.28, 32.02], [1.01, 9.58, 51.04], [2.22, 10.68, 49.95], [0.38, 11.14, 49.06], [2.8, 9.38, 48.49], [1.73, 7.92, 47.55], [1.6, 12.12, 46.59], [1.13, 9.32, 46.14], [2.21, 10.73, 45.17], [0.44, 10.99, 44.18], [2.82, 9.3, 43.78], [1.73, 7.91, 42.79], [1.6, 12.15, 41.79], [1.12, 9.34, 41.4], [2.21, 10.73, 40.41], [0.44, 10.99, 39.41], [2.82, 9.3, 39.02], [1.73, 7.91, 38.02], [1.6, 12.14, 37.08], [1.11, 9.31, 36.65], [2.22, 10.73, 35.7], [0.41, 11.06, 34.85], [2.76, 9.37, 34.27], [1.73, 7.89, 33.24], [1.56, 11.97, 32.37], [-0.9, 14.09, 51.04], [0.32, 15.19, 49.95], [5.14, 7.76, 49.06], [0.89, 13.88, 48.49], [-0.18, 12.42, 47.55], [-0.3, 0.86, 46.59], [-0.78, 13.82, 46.14], [0.3, 15.23, 45.17], [5.21, 7.61, 44.18], [0.92, 13.81, 43.78], [-0.17, 12.42, 42.79], [-0.31, 0.9, 41.79], [-0.79, 13.84, 41.4], [0.3, 15.23, 40.41], [5.21, 7.61, 39.41], [0.92, 13.81, 39.02], [-0.17, 12.42, 38.02], [-0.3, 0.85, 37.04], [-0.78, 13.79, 36.58], [0.32, 15.19, 35.63], [5.19, 7.67, 34.63], [0.86, 13.94, 34.07], [-0.12, 12.29, 33.39], [-0.54, 1.37, 32.08], [3.87, 10.71, 51.04], [-1.59, 3.93, 49.95], [-3.44, 4.39, 49.06], [-1.02, 2.63, 48.49], [4.59, 9.05, 47.55], [-2.21, 5.37, 46.59], [3.98, 10.44, 46.14], [-1.6, 3.97, 45.17], [-3.37, 4.23, 44.18], [-0.99, 2.55, 43.78], [4.59, 9.04, 42.79], [-2.22, 5.4, 41.79], [3.98, 10.46, 41.4], [-1.6, 3.97, 40.41], [-3.37, 4.23, 39.41], [-0.99, 2.55, 39.02], [4.59, 9.04, 38.02], [-2.21, 5.38, 37.07], [4.0, 10.45, 36.64], [-1.63, 4.01, 35.65], [-3.42, 4.32, 34.73], [-1.03, 2.69, 34.22], [4.57, 9.09, 33.31], [-2.08, 5.29, 32.41]], "largest_force_eV_per_A": 0.019}, "notes_on_the_results": {"warnings": ["In r²SCAN's narrower gaps the two crystals' bands overlap, so charge that passes between them may make the offsets too small.", "The joined cell has rearranged, moving an atom of Se in Rb₂Se₃ by 1.8 Å, and another search could end elsewhere."]}, "run_times": ["structure search with the learned potential PET-MAD and D3 (248 atoms): 864 s on 16 vCPUs (AMD EPYC).", "r²SCAN+rVV10 potentials and edges of a bulk crystal in our DFT code, 2 runs (6 to 10 atoms): 6 to 10 s each on 16 vCPUs (AMD EPYC, Intel Xeon).", "HSE06 band edges of a bulk crystal in our DFT code, 2 runs (6 to 10 atoms): 5 to 28 s each on 16 vCPUs (AMD EPYC).", "r²SCAN+rVV10 relaxation of a slab in our DFT code, 3 runs (80 to 248 atoms): 108 to 1,463 s each on 16 vCPUs (Intel Xeon).", "r²SCAN+rVV10 single point of a slab in our DFT code, 3 runs (80 to 248 atoms): 72 to 529 s each on 16 vCPUs (Intel Xeon)."]}